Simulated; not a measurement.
{"material": "Pmn2₁ Cu₃PSe₄(010) on P-3m1 HfSe₂(0001)", "family": "junctions of semiconductors and insulators", "design": {"substrate": "HfSe2", "film": "Cu3PSe4", "fit": 1}, "method": "One abrupt interface between two stoichiometric slabs in vacuum, at 0 K, with the film strained to the substrate. Indices are on the axes of each space group's standard setting. Each crystal was relaxed beforehand in r²SCAN+rVV10 in VASP. The learned potential PET-MAD ranked its faces and endings, and with D3 chose the arrangement, and but for magnetic metals and some other magnets set the film's thinning and inner displacements and each slab's far face, which DFT holds as they are. r²SCAN+rVV10 in our DFT code (PAW, 480 eV, dipole correction) relaxed up to 6 Å on each side of the interface, and the same atoms of each slab alone, for up to three pairs of endings. The values are those of the pair with the highest work of separation less the cost of its two cuts, which is the potential's less what the bare slabs gain in DFT. Band edges are those of the unstrained bulk crystals in HSE06, plus any spin–orbit shift from r²SCAN in VASP, lined up by the atoms' potentials in each slab's middle, and followed to the interface along any field there.", "check_against_measurements": {"summary": "The valence offsets were compared with published measurements on 103 pairs, whatever face was measured, and the conduction offsets on 40, many of them derived from measured gaps. They were 0.91 and 0.93 eV off (root mean square). Half of the valence offsets were within 0.38 eV, but 19 missed by over 1 eV, and the worst by 3.9 eV. Sorted afterwards, those with a face that is said to be made neutral by a partly filled plane, or with a warning of a field, did no better than predicting no change, and those with a gap of over 6 eV were about 1.2 eV off. The work and the dipole are unchecked. About a fifth of the library was added after this comparison: most of its magnets, ordered alloys and semimetals, every crystal of over 24 atoms, and those with Pr, Nd or a noble gas.", "properties": {"valence offset": {"bar": "missed, with a mean error in a change of 0.92 eV, against a bar of 0.35 and 1.76 for predicting no change", "least_change_taken_as_resolved": "0.95 eV"}, "conduction offset": {"bar": "missed, with a mean error in a change of 0.70 eV, against a bar of 0.35 and 1.42 for predicting no change", "least_change_taken_as_resolved": "0.95 eV"}}}, "warnings": ["Nothing tests how far the two crystals would react in time, or whether this interface could be grown. Other faces, endings or oxygen contents can give very different values."], "caution": "Some of these results are doubtful; see the notes after them.", "substrate": {"formula": "HfSe2", "space_group": "P-3m1", "lattice_lengths_A": [3.755, 3.755, 6.19], "face": "(0001)", "cells_in_the_ending": 1, "outer_planes_before_relaxing": "Se, Hf at 1.6 Å", "on_the_relaxed_bare_face": "each element's outermost atom lies at a depth of 0.0 Å for Se and 1.6 Å for Hf", "hse06_gap_eV": 1.0, "r2scan_rvv10_gap_without_spin_orbit_coupling_eV": 0.78, "spin_orbit_coupling_included": true, "bare_ionisation_energy_eV": 5.87, "bare_electron_affinity_eV": 4.87}, "film": {"formula": "Cu3PSe4", "space_group": "Pmn2_1", "lattice_lengths_A": [7.638, 6.639, 6.357], "face": "(010)", "cells_in_the_ending": 1, "outer_planes_before_relaxing": "Cu₂Se₂, CuPSe₂ at 1.2 Å", "on_the_relaxed_bare_face": "each element's outermost atom lies at a depth of 0.0 Å for Se, 0.9 Å for Cu and 1.1 Å for P", "note": "The lattice lengths are the unstrained crystal's, and the bare levels the strained film's.", "hse06_gap_eV": 1.07, "r2scan_rvv10_gap_without_spin_orbit_coupling_eV": 0.37, "spin_orbit_coupling_included": true, "bare_ionisation_energy_eV": 5.26, "bare_electron_affinity_eV": 4.19}, "fit": "1 cell of Cu₃PSe₄(010) on 4 of HfSe₂(0001), with [001] along [1-100], in 48.8 Å² and 112 atoms; the film is strained by +2.3% and −1.7% in the plane and +0.1% along its normal", "values": {"valence_offset_eV": 0.37, "conduction_offset_eV": 0.44, "work_of_separation_J_per_m2": 0.28, "shortest_distance_across_A": 2.67, "interface_dipole_eV": -0.23, "alignment": "staggered (type II), with the lower conduction edge in HfSe₂ and the higher valence edge in Cu₃PSe₄"}, "standard_errors": {"valence_offset_eV": 0.2, "conduction_offset_eV": 0.2, "interface_dipole_eV": 0.2}, "definitions": {"valence_offset_eV": "The film's valence edge less the substrate's.", "conduction_offset_eV": "The film's conduction edge less the substrate's.", "work_of_separation_J_per_m2": "The energy to part the interface into two relaxed slabs, with the film still strained.", "shortest_distance_across_A": "The shortest distance between an atom of the substrate and one of the film.", "interface_dipole_eV": "How far joining raises the film's levels against the substrate's, from where a common vacuum level puts them.", "standard_errors": "Rough allowances for tied endings, a field in a slab, charge in r²SCAN's bands or a semimetal's gap on the k-mesh. They aren't statistical, and leave out the method's own error."}, "search": ["the learned potential PET-MAD, with D3's dispersion, relaxed 32 placings, and has a work of separation of 0.33 J/m² for this one", "HfSe₂ ends, before relaxing and in one cell of its face, in Se, Hf at 1.6 Å", "Cu₃PSe₄ ends, before relaxing and in one cell of its face, in Cu₂Se₂, CuPSe₂ at 1.2 Å"], "other_endings": [], "bonding": "shortest distance across 2.67 Å (Cu–Se, the film's atom first); contacts within 1.17 times their covalent radii and 0.7 Å of both atoms' shortest: Cu–Se 4.1 per nm² at 2.67–2.68 Å", "structure": {"cell_A": [[0.0, 6.503, 0.0], [-7.51, 0.0, 0.0], [0.0, 0.0, 64.0]], "symbols": "Se Hf Se Se Hf Se Se Hf Se Se Hf Se Se Hf Se Se Hf Se Se Hf Se Se Hf Se Se Hf Se Se Hf Se Se Hf Se Se Hf Se Se Hf Se Se Hf Se Se Hf Se Se Hf Se Se Se Cu Cu Se P Cu Se Se Cu P Se Cu Cu Se Se Se Se Cu Cu Se P Cu Se Se Cu P Se Cu Cu Se Se Se Se Cu Cu Se P Cu Se Se Cu P Se Cu Cu Se Se Se Se Cu Cu Se P Cu Se Se Cu P Se Cu Cu Se Se", "substrate_atoms": 48, "positions_from_the_learned_potential_A": [[-1.88, 1.08, 7.63], [-3.76, 6.5, 9.19], [-3.76, 2.17, 10.74], [-1.88, 1.08, 13.84], [-3.75, -0.0, 15.4], [-3.75, 2.17, 16.95], [-1.88, 1.08, 20.03], [-3.75, -0.0, 21.59], [-3.75, 2.17, 23.14], [-1.89, 1.07, 26.25], [-3.77, 0.04, 27.82], [-3.77, 2.21, 29.29], [-3.76, 4.33, 7.63], [-5.64, 3.25, 9.19], [-5.63, 5.42, 10.74], [-3.75, 4.34, 13.84], [-5.63, 3.25, 15.4], [-5.63, 5.42, 16.95], [-3.75, 4.34, 20.03], [-5.63, 3.25, 21.59], [-5.63, 5.42, 23.14], [-3.77, 4.38, 26.25], [-5.64, 3.26, 27.75], [-5.65, 5.42, 29.43], [-5.63, 1.08, 7.63], [-0.0, 6.5, 9.19], [-0.0, 2.17, 10.74], [-5.63, 1.08, 13.84], [0.0, 0.0, 15.4], [-0.0, 2.17, 16.95], [-5.63, 1.08, 20.03], [0.0, 0.0, 21.59], [-0.0, 2.17, 23.14], [-5.65, 1.07, 26.26], [-0.01, 0.02, 27.83], [-0.01, 2.2, 29.32], [-0.0, 4.33, 7.63], [-1.88, 3.25, 9.19], [-1.88, 5.42, 10.74], [-0.0, 4.34, 13.84], [-1.88, 3.25, 15.4], [-1.88, 5.42, 16.95], [-0.0, 4.34, 20.03], [-1.88, 3.25, 21.59], [-1.88, 5.42, 23.14], [-0.01, 4.38, 26.25], [-1.89, 3.26, 27.75], [-1.89, 5.42, 29.43], [-1.83, 4.77, 56.37], [-5.74, 4.76, 56.35], [-1.96, 2.65, 55.44], [-5.63, 2.64, 55.44], [-0.04, 1.29, 55.48], [-0.03, 5.5, 55.23], [-3.78, 5.27, 55.05], [-3.79, 1.32, 54.89], [-0.04, 4.68, 53.11], [-0.03, 2.25, 53.25], [-3.79, 2.23, 52.84], [-3.79, 4.52, 52.78], [-1.86, 5.58, 51.89], [-5.72, 5.58, 51.89], [-1.96, 1.47, 51.8], [-5.62, 1.46, 51.8], [-1.86, 4.71, 49.66], [-5.71, 4.71, 49.66], [-1.93, 2.32, 49.56], [-5.62, 2.32, 49.56], [-0.03, 1.28, 48.59], [-0.03, 5.49, 48.55], [-3.78, 5.49, 48.41], [-3.78, 1.4, 48.35], [-0.03, 4.65, 46.46], [-0.03, 2.23, 46.4], [-3.79, 2.24, 46.26], [-3.79, 4.53, 46.22], [-1.87, 5.57, 45.25], [-5.69, 5.58, 45.25], [-1.96, 1.47, 45.15], [-5.62, 1.46, 45.15], [-1.86, 4.71, 43.01], [-5.71, 4.71, 43.01], [-1.93, 2.32, 42.91], [-5.62, 2.32, 42.91], [-0.03, 1.28, 41.94], [-0.03, 5.49, 41.91], [-3.78, 5.49, 41.77], [-3.78, 1.4, 41.71], [-0.03, 4.65, 39.81], [-0.03, 2.23, 39.75], [-3.79, 2.24, 39.61], [-3.79, 4.53, 39.57], [-1.87, 5.57, 38.6], [-5.69, 5.58, 38.6], [-1.96, 1.47, 38.51], [-5.62, 1.46, 38.51], [-1.85, 4.75, 36.33], [-5.71, 4.74, 36.33], [-1.94, 2.38, 36.3], [-5.63, 2.37, 36.29], [-0.03, 1.29, 35.39], [-0.03, 5.53, 35.23], [-3.78, 5.52, 35.08], [-3.78, 1.44, 35.17], [-0.02, 4.7, 33.1], [-0.01, 2.3, 33.25], [-3.77, 2.22, 33.06], [-3.78, 4.54, 32.91], [-1.91, 5.67, 31.98], [-5.64, 5.68, 31.99], [-1.93, 1.53, 32.03], [-5.61, 1.53, 32.02]], "relaxed_positions_A": [[-1.88, 1.08, 7.63], [-3.76, 6.5, 9.19], [-3.76, 2.17, 10.74], [-1.88, 1.08, 13.84], [-3.75, 0.0, 15.4], [-3.75, 2.17, 16.95], [-1.88, 1.08, 20.03], [-3.75, 0.0, 21.59], [-3.75, 2.17, 23.14], [-1.89, 1.08, 26.23], [-3.77, 0.03, 27.81], [-3.77, 2.22, 29.28], [-3.76, 4.33, 7.63], [-5.64, 3.25, 9.19], [-5.63, 5.42, 10.74], [-3.75, 4.34, 13.84], [-5.63, 3.25, 15.4], [-5.63, 5.42, 16.95], [-3.75, 4.34, 20.03], [-5.63, 3.25, 21.59], [-5.63, 5.42, 23.14], [-3.77, 4.39, 26.22], [-5.65, 3.27, 27.75], [-5.66, 5.42, 29.4], [-5.63, 1.08, 7.63], [-0.0, 6.5, 9.19], [-0.0, 2.17, 10.74], [-5.63, 1.08, 13.84], [0.0, 0.0, 15.4], [0.0, 2.17, 16.95], [-5.63, 1.08, 20.03], [0.0, 0.0, 21.59], [0.0, 2.17, 23.14], [-5.65, 1.08, 26.24], [-0.02, 0.02, 27.79], [-0.02, 2.21, 29.3], [-0.0, 4.33, 7.63], [-1.88, 3.25, 9.19], [-1.88, 5.42, 10.74], [0.0, 4.34, 13.84], [-1.88, 3.25, 15.4], [-1.88, 5.42, 16.95], [0.0, 4.34, 20.03], [-1.88, 3.25, 21.59], [-1.88, 5.42, 23.14], [-0.02, 4.38, 26.21], [-1.9, 3.27, 27.74], [-1.89, 5.42, 29.4], [-1.82, 4.78, 56.38], [-5.73, 4.77, 56.37], [-1.95, 2.67, 55.46], [-5.63, 2.65, 55.45], [-0.03, 1.3, 55.5], [-0.02, 5.52, 55.25], [-3.77, 5.28, 55.06], [-3.78, 1.33, 54.91], [-0.03, 4.69, 53.12], [-0.03, 2.26, 53.26], [-3.78, 2.24, 52.86], [-3.78, 4.53, 52.8], [-1.85, 5.6, 51.9], [-5.72, 5.59, 51.9], [-1.95, 1.48, 51.82], [-5.61, 1.47, 51.82], [-1.85, 4.72, 49.67], [-5.7, 4.73, 49.67], [-1.93, 2.34, 49.57], [-5.61, 2.33, 49.57], [-0.02, 1.29, 48.61], [-0.02, 5.5, 48.57], [-3.78, 5.5, 48.43], [-3.77, 1.42, 48.37], [-0.02, 4.67, 46.47], [-0.03, 2.24, 46.41], [-3.78, 2.25, 46.27], [-3.78, 4.54, 46.23], [-1.86, 5.59, 45.26], [-5.68, 5.59, 45.27], [-1.95, 1.48, 45.17], [-5.61, 1.47, 45.17], [-1.85, 4.72, 43.02], [-5.7, 4.73, 43.02], [-1.93, 2.34, 42.93], [-5.61, 2.33, 42.92], [-0.02, 1.29, 41.96], [-0.02, 5.5, 41.92], [-3.78, 5.5, 41.78], [-3.77, 1.42, 41.72], [-0.02, 4.67, 39.82], [-0.03, 2.24, 39.76], [-3.78, 2.25, 39.62], [-3.78, 4.54, 39.59], [-1.86, 5.59, 38.62], [-5.68, 5.59, 38.62], [-1.95, 1.48, 38.52], [-5.61, 1.47, 38.52], [-1.87, 4.75, 36.35], [-5.69, 4.75, 36.35], [-1.95, 2.38, 36.3], [-5.62, 2.38, 36.3], [-0.03, 1.29, 35.42], [-0.02, 5.53, 35.24], [-3.78, 5.51, 35.09], [-3.78, 1.42, 35.17], [-0.02, 4.66, 33.11], [-0.02, 2.27, 33.26], [-3.78, 2.21, 33.06], [-3.78, 4.52, 32.91], [-1.9, 5.68, 32.06], [-5.65, 5.68, 32.06], [-1.93, 1.52, 32.02], [-5.62, 1.52, 32.02]], "largest_force_eV_per_A": 0.035}, "notes_on_the_results": {"warnings": ["In r²SCAN's narrower gaps the two crystals' bands overlap, so charge that passes between them may make the offsets too small."]}, "run_times": ["structure search with the learned potential PET-MAD and D3 (112 atoms): 159 s on 16 vCPUs (Intel Xeon).", "r²SCAN+rVV10 potentials and edges of a bulk crystal in our DFT code, 2 runs (3 to 16 atoms): 3 to 9 s each on 16 vCPUs (AMD EPYC).", "HSE06 band edges of a bulk crystal in our DFT code, 2 runs (3 to 16 atoms): 6 to 11 s each on 16 vCPUs (AMD EPYC).", "r²SCAN+rVV10 relaxation of a slab in our DFT code, 3 runs (48 to 112 atoms): 80 to 393 s each on 16 vCPUs (AMD EPYC).", "r²SCAN+rVV10 single point of a slab in our DFT code, 3 runs (48 to 112 atoms): 62 to 744 s each on 16 vCPUs (AMD EPYC, Intel Xeon)."]}